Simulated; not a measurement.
{"material": "Ibam Na₃AgO₂(001) on I4mm BaSrTi₂O₆(110) [perovskite (100)]", "family": "junctions of semiconductors and insulators", "design": {"substrate": "BaSrTi2O6", "film": "Na3AgO2", "fit": 1}, "method": "One abrupt interface between two stoichiometric slabs in vacuum, at 0 K, with the film strained to the substrate. Indices are on the axes of each space group's standard setting. Each crystal was relaxed beforehand in r²SCAN+rVV10 in VASP. The learned potential PET-MAD ranked its faces and endings, and with D3 chose the arrangement, and but for magnetic metals and some other magnets set the film's thinning and inner displacements and each slab's far face, which DFT holds as they are. r²SCAN+rVV10 in our DFT code (PAW, 480 eV, dipole correction) relaxed up to 6 Å on each side of the interface, and the same atoms of each slab alone, for up to three pairs of endings. The values are those of the pair with the highest work of separation less the cost of its two cuts, which is the potential's less what the bare slabs gain in DFT. Band edges are those of the unstrained bulk crystals in HSE06, plus any spin–orbit shift from r²SCAN in VASP, lined up by the atoms' potentials in each slab's middle, and followed to the interface along any field there.", "check_against_measurements": {"summary": "The valence offsets were compared with published measurements on 103 pairs, whatever face was measured, and the conduction offsets on 40, many of them derived from measured gaps. They were 0.91 and 0.93 eV off (root mean square). Half of the valence offsets were within 0.38 eV, but 19 missed by over 1 eV, and the worst by 3.9 eV. Sorted afterwards, those with a face that is said to be made neutral by a partly filled plane, or with a warning of a field, did no better than predicting no change, and those with a gap of over 6 eV were about 1.2 eV off. The work and the dipole are unchecked. About a fifth of the library was added after this comparison: most of its magnets, ordered alloys and semimetals, every crystal of over 24 atoms, and those with Pr, Nd or a noble gas.", "properties": {"valence offset": {"bar": "missed, with a mean error in a change of 0.92 eV, against a bar of 0.35 and 1.76 for predicting no change", "least_change_taken_as_resolved": "0.95 eV"}, "conduction offset": {"bar": "missed, with a mean error in a change of 0.70 eV, against a bar of 0.35 and 1.42 for predicting no change", "least_change_taken_as_resolved": "0.95 eV"}}}, "known_limit": "Our DFT code often warns that a k-mesh, which is shifted off Γ, lacks the crystal's symmetry. For 107 bulk crystals with that warning, the HSE06 gaps were within 0.1 eV of VASP's. Its effect on the slabs is untested.", "warnings": ["BaSrTi₂O₆ is a small ordered cell, which stands for a crystal whose mixed atoms are usually disordered. Its gap and band edges may differ from a random one's by a few tenths of an eV.", "Nothing tests how far the two crystals would react in time, or whether this interface could be grown. Other faces, endings or oxygen contents can give very different values."], "caution": "Some of these results are doubtful; see the notes after them.", "substrate": {"formula": "BaSrTi2O6", "space_group": "I4mm", "lattice_lengths_A": [5.577, 5.577, 7.928], "face": "(110)", "cells_in_the_ending": 1, "outer_planes_before_relaxing": "Ti₂O₄, BaSrO₂ at 2.0 Å", "on_the_relaxed_bare_face": "each element's outermost atom lies at a depth of 0.0 Å for O, 0.1 Å for Ti, 1.8 Å for Sr and 1.9 Å for Ba", "hse06_gap_eV": 3.31, "r2scan_rvv10_gap_without_spin_orbit_coupling_eV": 2.23, "spin_orbit_coupling_included": true, "bare_ionisation_energy_eV": 7.32, "bare_electron_affinity_eV": 4.01}, "film": {"formula": "Na3AgO2", "space_group": "Ibam", "lattice_lengths_A": [5.398, 10.775, 5.832], "face": "(001)", "cells_in_the_ending": 1, "outer_planes_before_relaxing": "Na₃, Ag₂O₄ at 1.5 Å, Na₆ at 2.9 Å (the cut goes through a plane of Na₆, and leaves it partly filled, with Na₃)", "on_the_relaxed_bare_face": "each element's outermost atom lies at a depth of 0.0 Å for Na, 1.1 Å for Ag and 1.1 Å for O", "note": "The lattice lengths are the unstrained crystal's, and the bare levels the strained film's.", "hse06_gap_eV": 2.29, "r2scan_rvv10_gap_without_spin_orbit_coupling_eV": 1.51, "spin_orbit_coupling_included": true, "bare_ionisation_energy_eV": 2.73, "bare_electron_affinity_eV": 0.44}, "fit": "1 cell of Na₃AgO₂(001) on 2 of BaSrTi₂O₆(110), with [100] along [1-11], in 62.5 Å² and 196 atoms; the film is strained by +4.0% and +3.4% in the plane and −2.0% along its normal", "values": {"valence_offset_eV": 0.31, "conduction_offset_eV": -0.7, "work_of_separation_J_per_m2": 1.93, "shortest_distance_across_A": 2.01, "interface_dipole_eV": -4.28, "alignment": "straddling (type I), with the lower conduction edge in Na₃AgO₂ and the higher valence edge in Na₃AgO₂"}, "standard_errors": {}, "definitions": {"valence_offset_eV": "The film's valence edge less the substrate's.", "conduction_offset_eV": "The film's conduction edge less the substrate's.", "work_of_separation_J_per_m2": "The energy to part the interface into two relaxed slabs, with the film still strained.", "shortest_distance_across_A": "The shortest distance between an atom of the substrate and one of the film.", "interface_dipole_eV": "How far joining raises the film's levels against the substrate's, from where a common vacuum level puts them."}, "search": ["the learned potential PET-MAD, with D3's dispersion, relaxed 32 placings of 2 pairs of endings, and has a work of separation of 2.05 J/m² for this one", "BaSrTi₂O₆ ends, before relaxing and in one cell of its face, in Ti₂O₄, BaSrO₂ at 2.0 Å", "Na₃AgO₂ ends, before relaxing and in one cell of its face, in Na₃, Ag₂O₄ at 1.5 Å, Na₆ at 2.9 Å (the cut goes through a plane of Na₆, and leaves it partly filled, with Na₃)", "BaSrTi₂O₆'s indices are on its ordered cell's axes, and its (110) is the (100) face of its parent perovskite"], "other_endings": ["in the same DFT with BaSrTi₂O₆ ending in BaSrO₂, Ti₂O₄ at 2.0 Å, which ranks 1.06 J/m² behind: valence offset +0.43 eV, conduction offset −0.58 eV, dipole −1.01 eV and work of separation 0.87 J/m², with a bare ionisation energy of 4.18 eV for BaSrTi₂O₆ and Na–O nearest across (its joined cell's furthest atom, of Na, moved 1.90 Å; less sure, for a rearranged joined cell)"], "bonding": "shortest distance across 2.01 Å (O–Ti, the film's atom first); contacts within 1.17 times their covalent radii and 0.7 Å of both atoms' shortest: O–Ti 6.4 per nm² at 2.01–2.24 Å, Na–O 19.2 per nm² at 2.15–2.60 Å, Ag–O 3.2 per nm² at 2.35–2.41 Å, Na–Ti 1.6 per nm² at 2.83 Å", "structure": {"cell_A": [[5.592, 0.0, 0.0], [-0.058, 11.183, 0.0], [0.0, 0.0, 56.0]], "symbols": "Ba Sr O O O Ti Ti O O O Ba Sr O O O Ti Ti O O O Ba Sr O O O Ti Ti O O O Ba Sr O O O Ti Ti O O O Ba Sr O O O Ti Ti O O O Ba Sr O O O Ti Ti O O O Ba Sr O O O Ti Ti O O O Ba Sr O O O Ti Ti O O O Ba Sr O O O Ti Ti O O O Ba Sr O O O Ti Ti O O O Na Na Na Ag Ag O O O O Na Na Na Na Na Na Ag Ag O O O O Na Na Na Na Na Na Ag Ag O O O O Na Na Na Na Na Na Ag Ag O O O O Na Na Na Na Na Na Ag Ag O O O O Na Na Na Na Na Na Ag Ag O O O O Na Na Na Na Na Na Ag Ag O O O O Na Na Na Na Na Na Ag Ag O O O O Na Na Na", "substrate_atoms": 100, "positions_from_the_learned_potential_A": [[2.77, 2.82, 7.54], [0.0, 0.01, 7.82], [2.72, 0.03, 7.55], [5.54, 2.87, 7.55], [1.34, 4.23, 9.49], [2.76, 5.6, 9.45], [-0.01, 2.8, 9.44], [4.12, 4.24, 9.47], [1.35, 1.45, 9.47], [4.15, 1.43, 9.46], [5.57, 0.02, 11.5], [2.78, 2.81, 11.5], [5.51, 2.84, 11.48], [2.75, 0.06, 11.48], [4.13, 1.45, 13.43], [-0.01, 2.79, 13.43], [2.77, 5.59, 13.43], [1.33, 1.46, 13.43], [4.11, 4.25, 13.43], [1.32, 4.25, 13.44], [2.76, 2.82, 15.4], [5.58, 0.01, 15.4], [2.74, 0.05, 15.4], [5.53, 2.85, 15.4], [1.32, 4.25, 17.37], [2.77, 5.59, 17.38], [-0.01, 2.79, 17.38], [4.11, 4.25, 17.38], [1.33, 1.46, 17.38], [4.13, 1.45, 17.38], [5.57, 0.02, 19.35], [2.77, 2.8, 19.35], [5.52, 2.84, 19.35], [2.75, 0.06, 19.35], [4.12, 1.45, 21.29], [-0.0, 2.8, 21.36], [2.79, 5.58, 21.35], [1.32, 1.45, 21.33], [4.1, 4.25, 21.31], [1.31, 4.25, 21.34], [2.74, 2.81, 23.33], [5.58, 0.01, 23.25], [2.78, 0.08, 23.28], [5.49, 2.85, 23.29], [1.4, 4.26, 25.16], [2.76, 5.47, 25.34], [5.48, 2.74, 25.36], [4.19, 4.31, 25.24], [1.25, 1.4, 25.17], [4.15, 1.46, 25.31], [2.74, 8.41, 7.54], [-0.03, 5.6, 7.82], [2.69, 5.63, 7.55], [5.51, 8.46, 7.55], [1.31, 9.82, 9.49], [2.79, 0.01, 9.45], [-0.04, 8.4, 9.44], [4.09, 9.83, 9.47], [1.32, 7.04, 9.47], [4.12, 7.03, 9.46], [5.54, 5.61, 11.5], [2.75, 8.4, 11.5], [5.48, 8.43, 11.48], [2.72, 5.65, 11.48], [4.1, 7.04, 13.43], [-0.04, 8.39, 13.43], [2.74, 11.18, 13.43], [1.3, 7.05, 13.43], [4.08, 9.84, 13.43], [1.29, 9.84, 13.44], [2.73, 8.41, 15.4], [5.56, 5.6, 15.4], [2.71, 5.64, 15.4], [5.5, 8.44, 15.4], [1.29, 9.84, 17.37], [2.74, 11.18, 17.38], [-0.04, 8.39, 17.38], [4.08, 9.84, 17.38], [1.3, 7.05, 17.38], [4.1, 7.04, 17.38], [5.54, 5.62, 19.35], [2.75, 8.39, 19.35], [5.49, 8.44, 19.35], [2.72, 5.65, 19.35], [4.1, 7.05, 21.29], [-0.03, 8.38, 21.3], [2.82, 0.02, 21.33], [1.28, 7.05, 21.31], [4.06, 9.84, 21.3], [1.27, 9.83, 21.34], [2.72, 8.39, 23.24], [5.56, 5.58, 23.26], [2.76, 5.66, 23.28], [5.47, 8.42, 23.29], [1.25, 9.9, 25.14], [2.69, 11.15, 25.26], [5.5, 8.34, 25.21], [4.03, 9.83, 25.17], [1.25, 7.05, 25.22], [4.11, 7.07, 25.27], [1.38, 7.1, 48.46], [4.57, 3.85, 48.37], [3.78, 10.35, 48.37], [1.4, 1.52, 47.37], [4.17, 7.11, 47.35], [5.5, 0.06, 47.19], [2.89, 2.98, 47.19], [2.71, 8.56, 47.3], [0.03, 5.66, 47.3], [4.19, 1.52, 45.96], [1.37, 7.11, 45.77], [4.23, 9.8, 45.78], [1.4, 10.02, 46.04], [4.1, 4.42, 45.78], [1.35, 4.21, 46.04], [4.17, 7.11, 44.45], [1.4, 1.52, 44.49], [2.65, 5.64, 44.45], [0.09, 8.58, 44.45], [5.48, 3.03, 44.48], [2.91, 0.01, 44.48], [1.37, 7.11, 43.04], [4.19, 1.52, 43.04], [1.38, 4.21, 43.04], [4.18, 4.42, 43.04], [1.36, 10.01, 43.04], [4.15, 9.81, 43.04], [1.4, 1.52, 41.61], [4.16, 7.11, 41.61], [5.48, 0.03, 41.61], [2.9, 3.01, 41.61], [2.65, 8.6, 41.61], [0.09, 5.63, 41.61], [4.19, 1.52, 40.19], [1.37, 7.11, 40.18], [4.15, 9.81, 40.18], [1.35, 10.01, 40.18], [4.18, 4.42, 40.18], [1.38, 4.21, 40.19], [4.16, 7.11, 38.76], [1.4, 1.52, 38.76], [2.66, 5.62, 38.76], [0.08, 8.6, 38.76], [5.47, 3.01, 38.76], [2.92, 0.03, 38.76], [1.37, 7.11, 37.33], [4.19, 1.52, 37.33], [1.38, 4.21, 37.33], [4.18, 4.42, 37.33], [1.36, 10.01, 37.33], [4.15, 9.81, 37.33], [1.4, 1.52, 35.9], [4.16, 7.11, 35.9], [5.48, 0.03, 35.9], [2.9, 3.01, 35.9], [2.65, 8.6, 35.9], [0.09, 5.63, 35.9], [4.19, 1.52, 34.47], [1.37, 7.11, 34.47], [4.15, 9.81, 34.47], [1.35, 10.01, 34.47], [4.18, 4.42, 34.47], [1.38, 4.21, 34.47], [4.16, 7.11, 33.04], [1.4, 1.52, 33.04], [2.66, 5.62, 33.04], [0.08, 8.6, 33.04], [5.47, 3.01, 33.04], [2.92, 0.03, 33.04], [1.37, 7.11, 31.62], [4.19, 1.52, 31.62], [1.38, 4.21, 31.61], [4.18, 4.42, 31.62], [1.36, 10.01, 31.61], [4.15, 9.81, 31.62], [1.41, 1.52, 30.21], [4.16, 7.09, 30.31], [5.49, 0.03, 30.13], [2.92, 3.02, 30.15], [2.64, 8.6, 30.18], [0.08, 5.6, 30.13], [4.28, 1.56, 28.65], [1.36, 7.13, 28.79], [4.14, 9.81, 28.8], [1.36, 10.05, 28.78], [4.12, 4.35, 28.63], [1.43, 4.22, 28.74], [4.19, 7.15, 27.69], [1.67, 1.67, 27.49], [2.62, 5.69, 27.33], [0.09, 8.66, 27.34], [-0.01, 3.06, 27.3], [2.85, 11.08, 27.3], [5.36, 11.01, 26.46], [0.15, 5.44, 26.45], [2.46, 8.57, 26.41]], "relaxed_positions_A": [[2.77, 2.82, 7.54], [0.0, 0.01, 7.82], [2.72, 0.03, 7.55], [5.54, 2.87, 7.55], [1.34, 4.23, 9.49], [2.76, 5.6, 9.45], [-0.01, 2.8, 9.44], [4.12, 4.24, 9.47], [1.35, 1.45, 9.47], [4.15, 1.43, 9.46], [5.57, 0.02, 11.5], [2.78, 2.81, 11.5], [5.51, 2.84, 11.48], [2.75, 0.06, 11.48], [4.13, 1.45, 13.43], [-0.01, 2.79, 13.43], [2.77, 5.59, 13.43], [1.33, 1.46, 13.43], [4.11, 4.25, 13.43], [1.32, 4.25, 13.44], [2.76, 2.82, 15.4], [5.58, 0.01, 15.4], [2.74, 0.05, 15.4], [5.53, 2.85, 15.4], [1.32, 4.25, 17.37], [2.77, 5.59, 17.38], [-0.01, 2.79, 17.38], [4.11, 4.25, 17.38], [1.33, 1.46, 17.38], [4.13, 1.45, 17.38], [5.57, 0.02, 19.35], [2.77, 2.8, 19.35], [5.52, 2.84, 19.35], [2.75, 0.06, 19.35], [4.13, 1.45, 21.3], [-0.02, 2.78, 21.34], [2.77, 5.56, 21.34], [1.32, 1.46, 21.33], [4.11, 4.25, 21.31], [1.32, 4.25, 21.34], [2.74, 2.81, 23.33], [5.57, 0.01, 23.24], [2.79, 0.08, 23.29], [5.49, 2.86, 23.29], [1.41, 4.26, 25.17], [2.76, 5.48, 25.31], [5.48, 2.74, 25.34], [4.2, 4.32, 25.24], [1.25, 1.41, 25.18], [4.15, 1.46, 25.31], [2.74, 8.41, 7.54], [-0.03, 5.6, 7.82], [2.69, 5.63, 7.55], [5.51, 8.46, 7.55], [1.31, 9.82, 9.49], [2.79, 0.01, 9.45], [-0.04, 8.4, 9.44], [4.09, 9.83, 9.47], [1.32, 7.04, 9.47], [4.12, 7.03, 9.46], [5.54, 5.61, 11.5], [2.75, 8.4, 11.5], [5.48, 8.43, 11.48], [2.72, 5.65, 11.48], [4.1, 7.04, 13.43], [-0.04, 8.39, 13.43], [2.74, 11.18, 13.43], [1.3, 7.05, 13.43], [4.08, 9.84, 13.43], [1.29, 9.84, 13.44], [2.73, 8.41, 15.4], [5.56, 5.6, 15.4], [2.71, 5.64, 15.4], [5.5, 8.44, 15.4], [1.29, 9.84, 17.37], [2.74, 11.18, 17.38], [-0.04, 8.39, 17.38], [4.08, 9.84, 17.38], [1.3, 7.05, 17.38], [4.1, 7.04, 17.38], [5.54, 5.62, 19.35], [2.75, 8.39, 19.35], [5.49, 8.44, 19.35], [2.72, 5.65, 19.35], [4.11, 7.06, 21.29], [-0.05, 8.37, 21.28], [2.8, -0.0, 21.31], [1.29, 7.06, 21.31], [4.07, 9.85, 21.31], [1.29, 9.85, 21.33], [2.71, 8.39, 23.24], [5.55, 5.56, 23.25], [2.77, 5.66, 23.28], [5.48, 8.44, 23.28], [1.24, 9.91, 25.16], [2.69, 11.16, 25.23], [5.5, 8.34, 25.18], [4.02, 9.83, 25.18], [1.25, 7.05, 25.22], [4.11, 7.08, 25.28], [1.38, 7.1, 48.47], [4.57, 3.85, 48.38], [3.78, 10.35, 48.38], [1.4, 1.52, 47.38], [4.17, 7.11, 47.36], [5.51, 0.06, 47.21], [2.89, 2.98, 47.21], [2.71, 8.56, 47.31], [0.03, 5.66, 47.32], [4.19, 1.52, 45.97], [1.37, 7.11, 45.78], [4.23, 9.8, 45.79], [1.4, 10.02, 46.05], [4.11, 4.42, 45.79], [1.35, 4.21, 46.05], [4.17, 7.11, 44.46], [1.4, 1.52, 44.5], [2.65, 5.64, 44.46], [0.09, 8.58, 44.46], [5.49, 3.03, 44.49], [2.91, 0.01, 44.49], [1.37, 7.11, 43.05], [4.2, 1.52, 43.05], [1.39, 4.21, 43.05], [4.18, 4.42, 43.05], [1.36, 10.01, 43.05], [4.15, 9.81, 43.05], [1.4, 1.52, 41.63], [4.17, 7.11, 41.62], [5.49, 0.03, 41.62], [2.9, 3.01, 41.62], [2.65, 8.6, 41.63], [0.1, 5.63, 41.63], [4.2, 1.52, 40.2], [1.37, 7.11, 40.2], [4.15, 9.81, 40.2], [1.36, 10.01, 40.2], [4.18, 4.42, 40.2], [1.39, 4.21, 40.2], [4.17, 7.11, 38.77], [1.4, 1.52, 38.77], [2.66, 5.62, 38.77], [0.08, 8.6, 38.77], [5.47, 3.01, 38.77], [2.92, 0.03, 38.77], [1.37, 7.11, 37.34], [4.2, 1.52, 37.34], [1.39, 4.21, 37.34], [4.18, 4.42, 37.34], [1.36, 10.01, 37.34], [4.15, 9.81, 37.34], [1.4, 1.52, 35.91], [4.17, 7.11, 35.91], [5.49, 0.03, 35.91], [2.9, 3.01, 35.91], [2.65, 8.6, 35.91], [0.1, 5.63, 35.91], [4.2, 1.52, 34.48], [1.37, 7.11, 34.48], [4.15, 9.81, 34.48], [1.36, 10.01, 34.48], [4.18, 4.42, 34.48], [1.39, 4.21, 34.48], [4.17, 7.11, 33.06], [1.4, 1.52, 33.05], [2.66, 5.62, 33.05], [0.08, 8.6, 33.05], [5.47, 3.01, 33.06], [2.92, 0.03, 33.06], [1.37, 7.11, 31.63], [4.2, 1.52, 31.63], [1.39, 4.21, 31.63], [4.18, 4.42, 31.63], [1.36, 10.01, 31.63], [4.15, 9.81, 31.63], [1.42, 1.53, 30.21], [4.16, 7.09, 30.31], [5.49, 0.03, 30.18], [2.92, 3.03, 30.19], [2.64, 8.61, 30.23], [0.09, 5.6, 30.18], [4.28, 1.55, 28.63], [1.35, 7.13, 28.79], [4.14, 9.8, 28.81], [1.36, 10.06, 28.78], [4.11, 4.34, 28.6], [1.42, 4.22, 28.74], [4.19, 7.15, 27.68], [1.67, 1.67, 27.48], [2.61, 5.7, 27.35], [0.09, 8.66, 27.39], [-0.01, 3.06, 27.32], [2.87, 11.1, 27.33], [5.34, 11.01, 26.47], [0.16, 5.45, 26.45], [2.44, 8.58, 26.42]], "largest_force_eV_per_A": 0.041}, "notes_on_the_results": {"warnings": ["In the slab of Na₃AgO₂, the elements' potentials have shifted from the bulk's by amounts that differ by 0.28 eV, and their mean places its edges.", "Na₃AgO₂'s bare levels, and so the dipole, are those of its partly filled plane, and may be far from a real surface's. So may the line-up, where the crystals hardly bond.", "The joined cell has rearranged, moving an atom of Na in Na₃AgO₂ by 2.2 Å, and another search could end elsewhere."]}, "run_times": ["structure search with the learned potential PET-MAD and D3 (196 atoms): 466 s on 16 vCPUs (AMD EPYC).", "r²SCAN+rVV10 potentials and edges of a bulk crystal in our DFT code, 2 runs (10 to 12 atoms): 8 to 10 s each on 16 vCPUs (AMD EPYC).", "HSE06 band edges of a bulk crystal in our DFT code, 2 runs (10 to 12 atoms): 11 to 28 s each on 16 vCPUs (AMD EPYC, Intel Xeon).", "r²SCAN+rVV10 relaxation of a slab in our DFT code, 5 runs (96 to 196 atoms): 106 to 1,611 s each on 16 vCPUs (AMD EPYC).", "r²SCAN+rVV10 single point of a slab in our DFT code, 5 runs (96 to 196 atoms): 62 to 413 s each on 16 vCPUs (AMD EPYC, Intel Xeon)."]}